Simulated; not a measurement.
{"film": "amorphous In–Ga–Zn oxide (In:Ga:Zn = 1:1:2)", "defect": "one added O", "series": "Added O atoms in amorphous In–Ga–Zn oxide (In:Ga:Zn = 1:1:2), from site to site", "method": "Plane-wave PAW DFT in our DFT code, at the one k-point (¼, ¼, ¼) and at the film's own fixed lattice. r²SCAN found the structures, with the middle of a smooth cutoff at 330 eV in the searches and then at 540 eV. HSE06, DD-PBE0 and HISS are single points at those structures, at 510 eV. DD-PBE0 has 1/ε∞ = 0.28 of exact exchange, by the film's calculated ε∞, and HISS is a double range-separated hybrid. An even number of electrons was relaxed without spin, and then tested for a lower magnetic state in r²SCAN, but in the hybrids only at a peroxide's saddles with a narrow gap. \"HSE06, relaxed\" is no single point, but has each structure converged again in HSE06. At each charge DFT relaxed starting structures about the site. Where a first round of those gave a form of the wanted sort, with an even number of electrons, a learned potential proposed more. The lowest form of that sort was taken, which needn't be the lowest in the cell. Where hops were searched, it then settled, step by step, into any lower minimum that it reaches with its charge kept, either over less than 0.2 eV or, if that minimum is no hop away, by a way no higher than its lowest hop. The film wasn't annealed about it. At −2 the added O is an oxide ion like the rest, and is taken to be the one that is left over when all O are matched to the perfect film's sites by the least movement. At 0 two O are bonded, as a peroxide. The first starts lay within about 3.5 Å of the chosen O, and were followed wherever they relaxed to. The charge −1, which has one hole within 4.2 Å of the added O, was searched from their forms. A single hole counts as trapped if two atoms have at least 0.45 of its spin in r²SCAN, by Hirshfeld's moments. r²SCAN tends to spread a hole, and to distort the film too little about it. It may find none where a hybrid would, and the hybrids' single points may bind one too weakly. That, or a missed form, would make the correlation energy U too low. So a hole was also relaxed in HSE06 directly, with the metals pushed back from one O near the defect, and the spin set there. It began from r²SCAN's lowest minimum, or from the form with no hole, and r²SCAN's starts may include its result. In \"HSE06, relaxed\", levels and comparisons between sites take the lower of the two forms, unless that hole went over 4.2 Å away. Where it's over 0.1 eV the lower, those comparisons leave out the other methods' values that involve this charge, as a film's means always do. They leave out those values in every method where HSE06's hole didn't stay at the defect, and r²SCAN's lies over 0.2 eV above one that spread or went elsewhere. A hop moves the defect by over 1.5 Å, or changes which anions are bonded to each other. It keeps its charge all the way, and in r²SCAN has a barrier back of at least 0.15 eV. Ways on which the charge leaves for a band weren't aimed at, and don't count. An oxide ion often moves by pushing on the next, so any O within 3 Å of it may make that move. But where the spare's own place moves no more than 1.5 Å, it's called a rearrangement, and isn't ranked among the ion's hops. A peroxide's paths were searched without spin, so a lower one on which its two holes part would be missed. A hop's barrier is r²SCAN's highest saddle over the start, with no zero-point energy or correction for images. Where it has several, those within 0.1 eV of that one were tested too, and some lower ones, as where its prefactor is large. So was every saddle at which a peroxide's bond is over 1.6 Å long, or shared with a third O, as the hybrids raise those. Its rate adds the waiting time over any of them that lengthens the wait by a quarter or more in some method. An untested one may still be the slowest. A rate is along that one way, and counts no time in any minimum but the start. A hop's end may fall further. A single hop may be undone, so these aren't the activation energies of diffusion. Climbing-image nudged elastic bands (NEBs) ran towards the likeliest neighbouring minima. A saddle was sought at each hump, and any that converged was relaxed down both sides, until saddles, or NEBs with no hump, joined the two ends, or a few rounds had run. The lowest hops found are given, with each sort of end in turn. Rates are from harmonic transition-state theory with quantum modes and no thermal expansion, times Skodje and Truhlar's tunnelling factor for a parabolic barrier. A prefactor is one saddle's rate divided by exp(−barrier/kT), so it includes the zero-point energy, which the barrier leaves out. Every method's rate has r²SCAN's prefactor, in which any other mode within 15 cm⁻¹ of zero counts as 15. The modes are the whole cell's, at the lower cutoff. Structures and charges are r²SCAN's. A way that was still unjoined after a few rounds of NEBs was dropped, unless those put it under every joined hop, in which case more were run. In, Ga and Zn count as bonded to O, F or N within 2.65, 2.35 and 2.5 Å, and to Cl within 0.35 more. Two anions are bonded within 2.1 Å, or 2.3 with Cl. A metal's count of O leaves out an added O₂. Its bond to O is broken or made if it passes that length by 0.15 Å on both sides.", "film's_making": "The film is modelled by 8 cubic, periodic and stoichiometric cells of 162 atoms, with no surface and no hydrogen of their own. A learned potential cooled each from a melt, at 30 K/ps from 1,900 to 700 K, at no pressure. Most compositions were cooled more slowly, but those like this one then tend to crystallise. r²SCAN relaxed the cells to zero pressure, though a cube keeps a shear stress of about 1 GPa, and aged them: it put a vacancy (neutral, and +2) or a proton at each O, or a hydride beside each metal atom, relaxed, undid that and relaxed again, and kept any form that was over 0.04 eV lower with no O–O or metal–metal bond. A wider search can still find lower ones. A sputtered or ALD film isn't made so, and its structure may differ.", "known_errors": "At 14 sites of seven such defects in two compositions, r²SCAN's search was repeated with about twice the starts and paths. Two, of F and Cl in an O's place, found lower starts and hadn't ended. Of the others' 14 lowest barriers, eight stayed within 0.05 eV, and six fell, by 3 to 23%, so a lower hop is often missed. Converged again in cells four times as large, in r²SCAN at the lower cutoff, 13 barriers moved by 0.06 eV (root mean square; 4% of their mean), and one of them by about 20%. Another, which moves 26 atoms, didn't converge there. At the same structures, 94 r²SCAN barriers, none of them O₂'s, differed in VASP by 0.05 eV (root mean square; 4% of their mean), and the oxide ion's by 9%. Against the RPA at the same structures, 131 barriers of F, Cl, N₂ and the oxide ion differed by 8% in r²SCAN, 4% in HSE06, 5% in DD-PBE0 and 14% in HISS (root mean squares, over their mean of 1.3 eV). But 31 of a peroxide were on average 5% under the RPA's in r²SCAN, and 28% over it in HSE06, 33% in DD-PBE0 and 55% in HISS. These defects' prefactors weren't tested, and nor was the harmonic approximation.", "lab_check": "We know of no measured barrier or rate that is surely this defect's, so these values are unchecked.", "cell": {"atoms": "In18 Ga18 Zn36 O90", "side_Å": 12.79, "film's_density_g/cm³": 5.67}, "site": "cell 2, site 126, an O that was chosen at random, apart from its cell's others", "charges": [{"charge": "−2", "start": {"it_is": "an oxide ion", "its_anions": [{"atom": "O", "its_metals_(and_how_many_O_each_has)": "Zn at 1.91 Å (4 O), Zn at 1.94 Å (4 O), Zn at 2.00 Å (4 O), In at 2.28 Å (6 O)", "Bader_charge_e": -1.31}]}, "other_charges'_lowest_forms,_with_electrons_at_the_conduction_edge": {"0": {"away_Å": 6.0, "over_this_start,_with_that_move_but_no_barrier_eV": {"r²SCAN": 2.01, "HSE06": 2.43, "DD-PBE0": 3.28, "HISS": 3.32, "HSE06, relaxed": 2.47}}, "−1": {"away_Å": 1.3, "over_this_start,_with_that_move_but_no_barrier_eV": {"r²SCAN": 0.85, "HSE06": 1.52, "DD-PBE0": 2.01, "HISS": 2.21, "HSE06, relaxed": 1.4}}}, "search": "43 relaxations at neighbouring places, 26 NEBs and 25 saddles, some of which may be the same", "hops": [{"hop": "the spare oxide ion moves on", "the_spare's_place_moves,_whichever_O_takes_it,_by_Å": 2.65, "saddles_on_the_way": 3, "film's_change": {"furthest_move": "O by 2.65 Å", "move_over_0.5_Å": "2 O, 4 Zn and 1 Ga", "bonds_broken": "1 In–O and 4 Zn–O", "bonds_made": "1 Ga–O and 5 Zn–O"}, "saddle": {"its_unstable_mode_moves_most": "O", "moving_O's_metals": "Zn at 1.90 Å (4 O), Zn at 1.90 Å (4 O), In at 2.26 Å (6 O), Zn at 2.40 Å (4 O)", "atoms_within_3.5_Å_of_the_moving_O_xyz": "O 0.00 0.00 0.00; Zn 0.21 -1.88 0.12; Zn -1.69 0.64 -0.59; In 1.71 0.42 1.41; Zn 1.96 -0.15 -1.37; O 2.08 -1.32 0.28; Zn 0.24 2.41 -0.82; O 1.99 1.59 -0.46; O -1.41 2.25 0.65; O -1.11 1.75 -2.13; O -2.87 -0.79 -0.31; O 0.38 0.55 2.98; Zn -1.24 1.61 2.45; O -0.97 -3.03 -0.88; O 0.05 -2.82 1.90", "imaginary_wavenumber_cm⁻¹": 79}, "end": {"it_is": "an oxide ion", "its_anions": [{"atom": "O", "its_metals_(and_how_many_O_each_has)": "Zn at 1.92 Å (3 O), Zn at 2.01 Å (5 O), Zn at 2.03 Å (5 O), Zn at 2.04 Å (4 O)", "Bader_charge_e": -1.27}]}, "end_over_the_start_eV": {"r²SCAN": 0.42, "HSE06": 0.44, "DD-PBE0": 0.47, "HISS": 0.55, "HSE06, relaxed": 0.43}, "barrier_eV": {"r²SCAN": 0.66, "HSE06": 0.65, "DD-PBE0": 0.65, "HSE06, relaxed": 0.65}, "barrier's_range_across_methods": {"eV": 0.05, "percent_of_their_mean": 9}, "zero-point_change_eV": 0.0, "other_saddles_that_slow_it": [{"over_r²SCAN's_highest_eV": {"r²SCAN": -0.01, "HSE06": 0.02, "DD-PBE0": 0.03, "HISS": 0.08}, "imaginary_wavenumber_cm⁻¹": 22, "zero-point_change_eV": -0.02, "prefactor_THz": {"100 °C": 11.0, "250 °C": 11.0, "400 °C": 11.0}}], "rates": {"100 °C": {"prefactor_THz": 11.0, "log10_of_the_rate_per_second": {"r²SCAN": 3.9, "HSE06": 3.7, "DD-PBE0": 3.7, "HISS": 3.7, "HSE06, relaxed": 3.8}, "range_in_decades": 0.2}, "250 °C": {"prefactor_THz": 12.0, "log10_of_the_rate_per_second": {"r²SCAN": 6.5, "HSE06": 6.3, "DD-PBE0": 6.3, "HISS": 6.3, "HSE06, relaxed": 6.4}, "range_in_decades": 0.1}, "400 °C": {"prefactor_THz": 13.0, "log10_of_the_rate_per_second": {"r²SCAN": 7.9, "HSE06": 7.8, "DD-PBE0": 7.8, "HISS": 7.8, "HSE06, relaxed": 7.8}, "range_in_decades": 0.1}}, "notes": ["Its rates count the other saddle given too, while the barrier and the prefactor beside them are those of r²SCAN's highest alone. A height over it is from single points at both saddles, as the search left them, with spin tested only at a narrow gap. Relaxed HSE06 takes HSE06's."]}, {"hop": "the spare oxide ion moves on", "the_spare's_place_moves,_whichever_O_takes_it,_by_Å": 3.54, "saddles_on_the_way": 2, "film's_change": {"furthest_move": "O by 1.92 Å", "move_over_0.5_Å": "5 O and 3 Zn", "bonds_broken": "1 In–O and 5 Zn–O", "bonds_made": "1 In–O, 1 Ga–O and 3 Zn–O"}, "saddle": {"its_unstable_mode_moves_most": "O", "moving_O's_metals": "Zn at 1.91 Å (4 O), Zn at 2.01 Å (4 O), In at 2.20 Å (6 O)", "atoms_within_3.5_Å_of_the_moving_O_xyz": "O 0.00 0.00 0.00; Zn 0.40 -1.48 -1.14; Zn -0.73 1.69 0.79; In 2.05 0.80 0.07; Zn -1.38 0.99 -2.03; In 0.65 -1.47 2.12; O 1.08 2.12 1.27; O 2.25 -0.87 -1.28; O 0.34 -2.71 0.47; O -1.04 2.54 -0.94; O -1.62 -1.45 2.06; O -2.44 1.19 1.57; O -2.46 -0.49 -1.90; O 2.64 -0.90 1.50; O 2.20 1.81 -1.87; Zn -3.31 -0.44 0.93", "imaginary_wavenumber_cm⁻¹": 132}, "end": {"it_is": "an oxide ion", "its_anions": [{"atom": "O", "its_metals_(and_how_many_O_each_has)": "Ga at 1.91 Å (5 O), Zn at 1.98 Å (4 O), In at 2.03 Å (6 O)", "Bader_charge_e": -1.31}]}, "end_over_the_start_eV": {"r²SCAN": 0.44, "HSE06": 0.52, "DD-PBE0": 0.55, "HISS": 0.71, "HSE06, relaxed": 0.51}, "barrier_eV": {"r²SCAN": 0.84, "HSE06": 0.95, "DD-PBE0": 0.97, "HISS": 1.04, "HSE06, relaxed": 0.94}, "barrier's_range_across_methods": {"eV": 0.19, "percent_of_their_mean": 20}, "zero-point_change_eV": -0.02, "rates": {"100 °C": {"prefactor_THz": 15.0, "log10_of_the_rate_per_second": {"r²SCAN": 1.8, "HSE06": 0.3, "DD-PBE0": 0.0, "HISS": -0.8, "HSE06, relaxed": 0.5}, "range_in_decades": 2.6}, "250 °C": {"prefactor_THz": 14.0, "log10_of_the_rate_per_second": {"r²SCAN": 5.0, "HSE06": 4.0, "DD-PBE0": 3.8, "HISS": 3.2, "HSE06, relaxed": 4.1}, "range_in_decades": 1.9}, "400 °C": {"prefactor_THz": 14.0, "log10_of_the_rate_per_second": {"r²SCAN": 6.8, "HSE06": 6.0, "DD-PBE0": 5.9, "HISS": 5.4, "HSE06, relaxed": 6.1}, "range_in_decades": 1.4}}}], "barriers_of_the_other_hops_that_were_found,_in_r²SCAN_at_the_lower_cutoff_eV": [1.15, 1.48, 1.85]}, {"charge": "0", "start": {"it_is": "a peroxide ion", "bonds": ["O–O at 1.487 Å"], "its_anions": [{"atom": "O", "its_metals_(and_how_many_O_each_has)": "In at 2.17 Å (6 O), Zn at 2.25 Å (5 O), In at 2.31 Å (6 O)", "Bader_charge_e": -0.73}, {"atom": "O", "its_metals_(and_how_many_O_each_has)": "Zn at 1.95 Å (5 O), In at 2.12 Å (5 O)", "Bader_charge_e": -0.7}]}, "other_charges'_lowest_forms,_with_electrons_at_the_conduction_edge": {"−1": {"away_Å": 6.6, "over_this_start,_with_that_move_but_no_barrier_eV": {"r²SCAN": -1.16, "HSE06": -0.91, "DD-PBE0": -1.27, "HISS": -1.11, "HSE06, relaxed": -1.07}}, "−2": {"away_Å": 6.0, "over_this_start,_with_that_move_but_no_barrier_eV": {"r²SCAN": -2.01, "HSE06": -2.43, "DD-PBE0": -3.28, "HISS": -3.32, "HSE06, relaxed": -2.47}}}, "search": "36 relaxations at neighbouring places, 12 NEBs and 17 saddles, some of which may be the same", "hops": [{"hop": "the O–O bond passes to another pair of O", "saddles_on_the_way": 2, "film's_change": {"furthest_move": "O by 3.25 Å", "move_over_0.5_Å": "2 O", "bonds_broken": "2 In–O and 2 Zn–O", "bonds_made": "2 In–O and 2 Zn–O"}, "saddle": {"its_unstable_mode_moves_most": "O", "bonds": ["O–O at 1.945 Å", "O–O at 2.001 Å"], "its_anions": [{"atom": "O", "its_metals_(and_how_many_O_each_has)": "Zn at 1.96 Å (4 O), In at 2.17 Å (5 O), In at 2.22 Å (6 O)", "Bader_charge_e": -1.02}, {"atom": "O", "its_metals_(and_how_many_O_each_has)": "Zn at 1.96 Å (5 O), In at 2.19 Å (6 O), In at 2.23 Å (6 O)", "Bader_charge_e": -1.01}, {"atom": "O", "its_metals_(and_how_many_O_each_has)": "Zn at 2.08 Å (5 O), In at 2.22 Å (6 O), In at 2.30 Å (6 O)", "Bader_charge_e": -0.75}], "moving_O's_metals": "Zn at 2.08 Å (5 O), In at 2.22 Å (6 O), In at 2.30 Å (6 O)", "imaginary_wavenumber_cm⁻¹": 230}, "end": {"it_is": "a peroxide ion", "bonds": ["O–O at 1.499 Å"], "its_anions": [{"atom": "O", "its_metals_(and_how_many_O_each_has)": "Zn at 2.05 Å (4 O), In at 2.30 Å (5 O), In at 2.36 Å (6 O)", "Bader_charge_e": -0.75}, {"atom": "O", "its_metals_(and_how_many_O_each_has)": "Zn at 2.01 Å (4 O), In at 2.37 Å (6 O)", "Bader_charge_e": -0.67}]}, "end_over_the_start_eV": {"r²SCAN": -0.52, "HSE06": -0.51, "DD-PBE0": -0.5, "HISS": -0.46, "HSE06, relaxed": -0.51}, "barrier_eV": {"r²SCAN": 0.84, "HSE06": 1.26, "DD-PBE0": 1.35, "HSE06, relaxed": 1.25}, "barrier's_range_across_methods": {"eV": 0.79, "percent_of_their_mean": 63}, "zero-point_change_eV": -0.05, "rates": {"100 °C": {"prefactor_THz": 26.0, "log10_of_the_rate_per_second": {"r²SCAN": 2.0, "HSE06": -3.6, "DD-PBE0": -4.8, "HISS": -8.7, "HSE06, relaxed": -3.5}, "range_in_decades": 10.7}, "250 °C": {"prefactor_THz": 21.0, "log10_of_the_rate_per_second": {"r²SCAN": 5.2, "HSE06": 1.2, "DD-PBE0": 0.4, "HISS": -2.4, "HSE06, relaxed": 1.3}, "range_in_decades": 7.7}, "400 °C": {"prefactor_THz": 20.0, "log10_of_the_rate_per_second": {"r²SCAN": 7.0, "HSE06": 3.8, "DD-PBE0": 3.2, "HISS": 1.0, "HSE06, relaxed": 3.9}, "range_in_decades": 5.9}}}], "barriers_of_the_other_hops_that_were_found,_in_r²SCAN_at_the_lower_cutoff_eV": [1.06, 1.44, 1.6, 1.84], "notes": ["r²SCAN's search also met a minimum 0.58 eV under the start, with the defect 3.7 Å away and 3 of the atoms moved by over 0.5 Å.", "In r²SCAN, HSE06, DD-PBE0, HISS and relaxed HSE06, another charge's lowest form lies under the top of every hop that was found, so it may sooner change its charge in a film that has free electrons. Doing so in place may take more."]}], "note_on_the_runs": "A run of rough relaxations has up to four, with the time of all and the steps of the longest.", "run_times": ["rough r²SCAN relaxations of a search, in our DFT code, 21 runs (163 atoms): 196 to 1,895 s each on 4 vCPUs (AMD EPYC, AMD EPYC 9755, Intel Xeon).", "rough r²SCAN bands, with their saddles and descents, in our DFT code, 38 runs (163 atoms): 141 to 7,950 s each on 4 vCPUs (AMD EPYC, AMD EPYC 9755, Intel Xeon).", "r²SCAN saddle search and single point, in our DFT code, 3 runs (163 atoms): 333 to 756 s each on 8 vCPUs (AMD EPYC 9755, Intel Xeon).", "single points in HSE06, DD-PBE0, HISS, with the search for lower states, in our DFT code, 6 runs (163 atoms): 37 to 58 s each on one H100.", "HSE06 saddle search and single point, in our DFT code, 3 runs (163 atoms): 30 to 36 s each on one H100.", "r²SCAN relaxation and single point, in our DFT code, 3 runs (163 atoms): 201 to 463 s each on 8 vCPUs (AMD EPYC 9755, Intel Xeon).", "HSE06 relaxation and single point, in our DFT code, 3 runs (163 atoms): 24 to 40 s each on one H100.", "the whole cell's rough r²SCAN force constants, by finite differences, in our DFT code, 6 runs (163 atoms): 163 to 206 s each on one H100.", "single points in r²SCAN, HSE06, DD-PBE0, HISS, with the search for lower states, in our DFT code, 2 runs (163 atoms): 39 to 42 s each on one H100."]}